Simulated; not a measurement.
{"subject": "Diffusion of Zn along the coincidence interface of Rh(111) with Al-terminated α-Al2O3(0001)", "series": ["Solutes and the host's own atoms diffusing along the coincidence interface of Rh(111) with Al-terminated α-Al2O3(0001), in which the moving element changes", "Diffusion of Zn along interfaces of Rh (fcc), in which the liner or cap changes"], "method": "Plane-wave PAW r²SCAN, at a cutoff of 540 eV, with no spin–orbit coupling, zero-point energy, tunnelling or entropy. The periodic cell has 164 sites and one defect, 9.3 Å from its images. Its size is fixed, as are the atoms at its second interface, 15.2 Å away through the Rh and 9.7 Å on the other side. The perfect crystal's cell has 108 sites, and meshes that are about as dense. A learned potential proposed the defect's forms and the hops between them, some of several atoms at once, from 4.5 Å into the Rh, where heights are negative, to 1.0 Å beyond the interface. The guest wasn't tried on the sites of the Al2O3 or inside that, where it may lie lower. An optimiser of ours then relaxed on r²SCAN's forces the forms that might be lowest, and the forms and saddles of the lowest routes, aiming at 0.03 eV/Å, on 6 k-points and with a Gaussian smearing of 0.25 eV. Those runs had no spin. It passed by those of the host's hops that the potential, corrected by the case's DFT results, put about 0.3 eV or more under their route's top. Hops in which atoms pass from site to site in a ring round the cell were left out. Each relaxed hop was traced from end to end, in steps that move no atom by more than about 1 Å, so a short one may have no points but its ends and its top. No frequencies were calculated. Each energy is a single point on 33 k-points, with a search for lower electronic states, extrapolated from a smearing of 0.15 eV. There the program solves a few k-points and interpolates to the rest, and the search's trials take a coarser mesh. The other methods are such single points on r²SCAN's deciding structures, on 33 k-points, scaled to their own volume of Rh: PBEsol (510 eV, lengths × 0.9943) and RPBE (510 eV, lengths × 1.0142). Lengths, charges and moments are r²SCAN's. A route is a chain of hops that carries Zn on without end, at least partly along the named direction, and its migration barrier is its highest point over that defect's lowest form. A guest and its vacancy or extra atom travel together, within about half the cell's width, so routes on which they part are left out. Each activation energy counts from the lowest state in its own cell, so where the interface binds the mover it can have a higher one than the crystal and still carry more. An activation energy adds the cost of forming that defect from the lowest state of Zn in the same cell, with the host's atoms taken from or given to the perfect crystal.", "known_errors": "In random cases without a gap, a second search, twice as hard and on another potential, changed the easiest direction's value by 0.03 eV on average (2% of the mean value), and by over 0.1 eV in 4 of 32, and the other direction's by 0.02 eV on average (1% of the mean value), and by over 0.1 eV in 3 of 32. In tests, mostly of metals' grain boundaries, a new search in a cell of about twice the area changed the easiest direction's value by 0.15 eV on average (8% of the mean value), and by over 0.1 eV in 7 of 12, and the other direction's by 0.13 eV on average (6% of the mean value), and by over 0.1 eV in 3 of 11. One ordered boundary or interface at 0 K isn't a real one, which is more disordered and has many routes.", "lab_check": "This sort missed its lab check, of activation energies along wires' interfaces. Differences between liners or caps were off by 0.39 eV, or 128% of their measured size. Real liners and caps are often amorphous, and ours are crystals.", "clean_interface": {"method": "r²SCAN", "surface_cells_of_wire_and_partner": [3, 1], "angle_between_their_shortest_lattice_vectors_deg": 30.0, "wire_strain_percent": 0, "partner_principal_strains_percent": [-2.2, -2.2], "wire_thickness_A": 15.2, "partner_thickness_A": 9.7, "wire_atoms_in_a_full_layer": 12, "wire_atoms_added_at_the_interface": 0, "wires_outer_layers": [{"atoms": 12, "spacing_from_the_partners_first_layer_A": 1.94}], "pairs_across_the_interface": {"Rh-Al": {"shortest_A": 2.54, "within_3.16_A": {"pairs_per_nm2": 16.0, "mean_A": 2.54}}, "Rh-O": {"shortest_A": 2.33, "within_2.5_A": {"pairs_per_nm2": 16.0, "mean_A": 2.33}}}, "work_of_separation_J_m2": 1.43, "work_of_parting_one_layer_within_the_wire_J_m2": 4.7, "found_by": "learned potentials' searches over translations and the number of the wire's atoms, with the lowest forms relaxed in r²SCAN. The orientation and termination were chosen, and the interface was kept sharp.", "works_between_the_materials": "They're of this form in a slab with the oxide's far face bare, since a second interface raises them."}, "in_the_perfect_crystal": [{"defect": "Zn on a site", "searched": {"PET-MAD": {"starts": 5, "forms": 1}, "r²SCAN": {"forms": 1}}, "forms": [{"form": "A", "Zn": {"neighbours_A": {"Rh": [2.69, 2.69, 2.69, 2.69, 2.69, 2.69, 2.69, 2.69, 2.69, 2.69, 2.69, 2.69]}, "next_atom_beyond_those_A": 3.79, "Voronoi_volume_A3": 13.7, "from_the_nearest_Rh_site_A": 0.0, "Bader_charge_e": 0.52}, "over_the_lowest_form_eV": {"r²SCAN": 0.0}}], "lowest_form_over_the_lowest_state_of_Zn_here_eV": {"r²SCAN": 0.0, "PBEsol": 0.0, "RPBE": 0.0}}, {"defect": "Zn in place of Rh, with one Rh vacancy", "searched": {"PET-MAD": {"starts": 20, "forms": 5, "paths": 11}, "r²SCAN": {"forms": 4, "paths": 2, "further_tops_looked_at": 2}}, "forms": [{"form": "A", "Zn": {"neighbours_A": {"Rh": [2.68, 2.68, 2.68, 2.68, 2.69, 2.69, 2.7, 2.7, 2.7, 2.7, 2.71, 2.73]}, "next_atom_beyond_those_A": 3.77, "Voronoi_volume_A3": 13.8, "from_the_nearest_Rh_site_A": 0.03, "Bader_charge_e": 0.53}, "emptiest_Rh_site_before_it_was_emptied": {"neighbours_A": {"Rh": [2.69, 2.69, 2.69, 2.69, 2.69, 2.69, 2.69, 2.69, 2.69, 2.69, 2.69, 2.69]}, "next_atom_beyond_those_A": 3.8, "Voronoi_volume_A3": 13.7}, "nearest_atom_to_that_site_now_A": 2.63, "Zn_to_that_A": 5.35, "over_the_lowest_form_eV": {"r²SCAN": 0.0}}, {"form": "B", "Zn": {"neighbours_A": {"Rh": [2.65, 2.65, 2.65, 2.65, 2.67, 2.68, 2.72, 2.72, 2.72, 2.72, 2.76]}, "next_atom_beyond_those_A": 3.7, "Voronoi_volume_A3": 14.9, "from_the_nearest_Rh_site_A": 0.08, "Bader_charge_e": 0.5}, "emptiest_Rh_site_before_it_was_emptied": {"neighbours_A": {"Rh": [2.69, 2.69, 2.69, 2.69, 2.69, 2.69, 2.69, 2.69, 2.69, 2.69, 2.69, 2.69]}, "next_atom_beyond_those_A": 3.8, "Voronoi_volume_A3": 13.7}, "nearest_atom_to_that_site_now_A": 2.61, "Zn_to_that_A": 2.61, "over_the_lowest_form_eV": {"r²SCAN": 0.01}}, {"form": "C", "Zn": {"neighbours_A": {"Rh": [2.68, 2.68, 2.68, 2.69, 2.69, 2.69, 2.69, 2.69, 2.69, 2.69, 2.71, 2.71]}, "next_atom_beyond_those_A": 3.79, "Voronoi_volume_A3": 13.8, "from_the_nearest_Rh_site_A": 0.0, "Bader_charge_e": 0.51}, "emptiest_Rh_site_before_it_was_emptied": {"neighbours_A": {"Rh": [2.69, 2.69, 2.69, 2.69, 2.69, 2.69, 2.69, 2.69, 2.69, 2.69, 2.69, 2.69]}, "next_atom_beyond_those_A": 3.8, "Voronoi_volume_A3": 13.7}, "nearest_atom_to_that_site_now_A": 2.64, "Zn_to_that_A": 4.65, "over_the_lowest_form_eV": {"r²SCAN": 0.03}}, {"form": "D", "Zn": {"neighbours_A": {"Rh": [2.68, 2.68, 2.69, 2.69, 2.69, 2.69, 2.69, 2.69, 2.69, 2.69, 2.7, 2.7]}, "next_atom_beyond_those_A": 3.79, "Voronoi_volume_A3": 13.8, "from_the_nearest_Rh_site_A": 0.0, "Bader_charge_e": 0.51}, "emptiest_Rh_site_before_it_was_emptied": {"neighbours_A": {"Rh": [2.69, 2.69, 2.69, 2.69, 2.69, 2.69, 2.69, 2.69, 2.69, 2.69, 2.69, 2.69]}, "next_atom_beyond_those_A": 3.8, "Voronoi_volume_A3": 13.7}, "nearest_atom_to_that_site_now_A": 2.64, "Zn_to_that_A": 6.01, "over_the_lowest_form_eV": {"r²SCAN": 0.07}}], "lowest_form_over_the_lowest_state_of_Zn_here_eV": {"r²SCAN": 1.78, "PBEsol": 2.0, "RPBE": 1.65}, "main_hops": [{"hop": 1, "between_forms": ["B", "B"], "atoms_that_move_A": [["Zn", 2.53]], "Zn_at_the_top": {"neighbours_A": {"Rh": [2.43, 2.43, 2.43, 2.43]}, "next_atom_beyond_those_A": 2.94, "Voronoi_volume_A3": 17.1, "Bader_charge_e": 0.53}, "top_over_its_two_ends_eV": {"r²SCAN": [0.7, 0.7]}, "top_over_the_lowest_form_eV": {"r²SCAN": 0.71}}, {"hop": 2, "between_forms": ["B", "B"], "atoms_that_move_A": [["Rh", 2.65]], "Rh_at_the_top": {"neighbours_A": {"Rh": [2.44, 2.48, 2.5, 2.85, 2.86, 2.97, 2.97], "Zn": [2.45]}, "next_atom_beyond_those_A": 3.47, "Voronoi_volume_A3": 17.2, "Bader_charge_e": -0.0}, "top_over_its_two_ends_eV": {"r²SCAN": [1.69, 1.69]}, "top_over_the_lowest_form_eV": {"r²SCAN": 1.7}}], "lowest_route_in_any_direction": {"hops_in_a_repeat": 4, "repeat_A": 2.69, "highest_hop": 2, "migration_barrier_eV": {"r²SCAN": 1.7, "PBEsol": 1.82, "RPBE": 1.59}}}, {"defect": "Zn as an interstitial, or on a site beside an interstitial Rh atom", "not_calculated": "The learned potential put this defect's forms, and any routes that it found, over 1 eV above another's."}], "at_the_interface": [{"defect": "Zn on a site", "searched": {"PET-MAD": {"starts": 20, "forms": 4}, "r²SCAN": {"forms": 4}}, "forms": [{"form": "A", "Zn": {"height_A": -3.16, "neighbours_A": {"Rh": [2.65, 2.65, 2.65, 2.67, 2.67, 2.67, 2.68, 2.68, 2.68, 2.68, 2.68, 2.68]}, "next_atom_beyond_those_A": 3.78, "Voronoi_volume_A3": 13.5, "from_the_nearest_Rh_site_A": 0.01, "moment_muB": -0.0}, "over_the_lowest_form_eV": {"r²SCAN": 0.0}}, {"form": "B", "Zn": {"height_A": -3.06, "neighbours_A": {"Rh": [2.68, 2.68, 2.68, 2.68, 2.68, 2.68, 2.68, 2.68, 2.68, 2.75, 2.75, 2.75]}, "next_atom_beyond_those_A": 3.66, "Voronoi_volume_A3": 13.9, "from_the_nearest_Rh_site_A": 0.07, "moment_muB": -0.0}, "over_the_lowest_form_eV": {"r²SCAN": 0.1}}, {"form": "C", "Zn": {"height_A": -1.01, "neighbours_A": {"O": [2.42], "Al": [2.61], "Rh": [2.62, 2.62, 2.63, 2.64, 2.64, 2.65, 2.68, 2.78, 2.78]}, "next_atom_beyond_those_A": 3.5, "Voronoi_volume_A3": 13.7, "from_the_nearest_Rh_site_A": 0.05, "moment_muB": -0.0}, "over_the_lowest_form_eV": {"r²SCAN": 0.1}}], "lowest_form_over_the_lowest_state_of_Zn_here_eV": {"r²SCAN": 0.0, "PBEsol": 0.0, "RPBE": 0.0}}, {"defect": "Zn in place of Rh, with one Rh vacancy", "searched": {"PET-MAD": {"starts": 82, "forms": 67, "paths": 275}, "r²SCAN": {"forms": 13, "paths": 6, "further_tops_looked_at": 4}}, "forms": [{"form": "A", "Zn": {"height_A": -0.74, "neighbours_A": {"O": [2.11]}, "next_atom_beyond_those_A": 2.64, "Voronoi_volume_A3": 15.1, "from_the_nearest_Rh_site_A": 0.24, "Bader_charge_e": 0.65, "moment_muB": 0.0}, "emptiest_Rh_site_before_it_was_emptied": {"height_A": -0.97, "neighbours_A": {"O": [2.33], "Al": [2.54], "Rh": [2.61, 2.61, 2.62, 2.62, 2.66, 2.67, 2.71, 2.84, 2.84]}, "next_atom_beyond_those_A": 3.47, "Voronoi_volume_A3": 13.5}, "nearest_atom_to_that_site_now_A": 2.31, "Zn_to_that_A": 2.55, "host_atoms_well_off_their_sites": 1, "over_the_lowest_form_eV": {"r²SCAN": 0.0}}, {"form": "B", "Zn": {"height_A": -0.75, "neighbours_A": {"O": [2.1]}, "next_atom_beyond_those_A": 2.58, "Voronoi_volume_A3": 15.0, "from_the_nearest_Rh_site_A": 0.22, "Bader_charge_e": 0.65, "moment_muB": 0.0}, "emptiest_Rh_site_before_it_was_emptied": {"height_A": -0.97, "neighbours_A": {"O": [2.33], "Al": [2.54], "Rh": [2.61, 2.61, 2.62, 2.62, 2.66, 2.67, 2.71, 2.84, 2.84]}, "next_atom_beyond_those_A": 3.47, "Voronoi_volume_A3": 13.5}, "nearest_atom_to_that_site_now_A": 2.32, "Zn_to_that_A": 2.63, "host_atoms_well_off_their_sites": 1, "over_the_lowest_form_eV": {"r²SCAN": 0.03}}, {"form": "C", "Zn": {"height_A": -0.74, "neighbours_A": {"O": [2.09]}, "next_atom_beyond_those_A": 2.6, "Voronoi_volume_A3": 14.0, "from_the_nearest_Rh_site_A": 0.24, "Bader_charge_e": 0.69, "moment_muB": -0.0}, "emptiest_Rh_site_before_it_was_emptied": {"height_A": -0.97, "neighbours_A": {"O": [2.33], "Al": [2.54], "Rh": [2.61, 2.61, 2.62, 2.62, 2.66, 2.67, 2.71, 2.84, 2.84]}, "next_atom_beyond_those_A": 3.47, "Voronoi_volume_A3": 13.5}, "nearest_atom_to_that_site_now_A": 2.32, "Zn_to_that_A": 5.26, "host_atoms_well_off_their_sites": 1, "over_the_lowest_form_eV": {"r²SCAN": 0.04}}, {"form": "D", "Zn": {"height_A": -1.0, "neighbours_A": {"O": [2.41], "Rh": [2.59, 2.61, 2.65, 2.66, 2.67, 2.68, 2.73, 2.8], "Al": [2.61]}, "next_atom_beyond_those_A": 3.5, "Voronoi_volume_A3": 14.9, "from_the_nearest_Rh_site_A": 0.08, "Bader_charge_e": 0.5, "moment_muB": 0.0}, "emptiest_Rh_site_before_it_was_emptied": {"height_A": -0.97, "neighbours_A": {"O": [2.33], "Al": [2.54], "Rh": [2.61, 2.61, 2.62, 2.62, 2.66, 2.67, 2.71, 2.84, 2.84]}, "next_atom_beyond_those_A": 3.47, "Voronoi_volume_A3": 13.5}, "nearest_atom_to_that_site_now_A": 2.36, "Zn_to_that_A": 2.54, "over_the_lowest_form_eV": {"r²SCAN": 0.53}}, {"form": "E", "Zn": {"height_A": -0.99, "neighbours_A": {"O": [2.37], "Rh": [2.59, 2.6, 2.61, 2.64, 2.65, 2.73, 2.82, 2.88], "Al": [2.64]}, "next_atom_beyond_those_A": 3.42, "Voronoi_volume_A3": 15.0, "from_the_nearest_Rh_site_A": 0.08, "Bader_charge_e": 0.52, "moment_muB": 0.0}, "emptiest_Rh_site_before_it_was_emptied": {"height_A": -0.97, "neighbours_A": {"O": [2.33], "Al": [2.54], "Rh": [2.61, 2.61, 2.62, 2.62, 2.66, 2.67, 2.71, 2.84, 2.84]}, "next_atom_beyond_those_A": 3.47, "Voronoi_volume_A3": 13.5}, "nearest_atom_to_that_site_now_A": 2.37, "Zn_to_that_A": 2.55, "over_the_lowest_form_eV": {"r²SCAN": 0.54}}, {"form": "F", "Zn": {"height_A": -0.74, "neighbours_A": {"O": [2.1]}, "next_atom_beyond_those_A": 2.61, "Voronoi_volume_A3": 14.0, "from_the_nearest_Rh_site_A": 0.24, "Bader_charge_e": 0.65, "moment_muB": -0.0}, "emptiest_Rh_site_before_it_was_emptied": {"height_A": -3.13, "neighbours_A": {"Rh": [2.69, 2.69, 2.69, 2.69, 2.69, 2.69, 2.69, 2.69, 2.69, 2.71, 2.71, 2.71]}, "next_atom_beyond_those_A": 3.71, "Voronoi_volume_A3": 13.8}, "nearest_atom_to_that_site_now_A": 2.61, "Zn_to_that_A": 3.9, "host_atoms_well_off_their_sites": 1, "over_the_lowest_form_eV": {"r²SCAN": 0.95}}], "main_hops": [{"hop": 1, "between_forms": ["D", "E"], "atoms_that_move_A": [["Zn", 2.47]], "Zn_at_the_top": {"height_A": -0.85, "neighbours_A": {"Rh": [2.41, 2.41, 2.49], "O": [2.59, 2.61], "Al": [2.66]}, "next_atom_beyond_those_A": 2.95, "Voronoi_volume_A3": 16.5, "Bader_charge_e": 0.57, "moment_muB": 0.0}, "top_over_its_two_ends_eV": {"r²SCAN": [0.59, 0.58]}, "top_over_the_lowest_form_eV": {"r²SCAN": 1.12}}, {"hop": 2, "between_forms": ["one that isn't listed", "F"], "atoms_that_move_A": [["Rh", 2.59]], "Rh_at_the_top": {"height_A": -1.97, "neighbours_A": {"Rh": [2.49, 2.49, 2.51, 2.55, 2.82, 2.88, 2.96], "Al": [2.75], "Zn": [2.95]}, "next_atom_beyond_those_A": 3.47, "Voronoi_volume_A3": 16.8, "Bader_charge_e": -0.14, "moment_muB": 0.11}, "top_over_the_lowest_form_eV": {"r²SCAN": 1.56}}, {"hop": 3, "between_forms": ["F", "B"], "atoms_that_move_A": [["Rh", 2.6]], "Rh_at_the_top": {"height_A": -1.97, "neighbours_A": {"Rh": [2.49, 2.49, 2.52, 2.55, 2.83, 2.86, 2.98], "Al": [2.75], "Zn": [2.93]}, "next_atom_beyond_those_A": 3.45, "Voronoi_volume_A3": 16.8, "Bader_charge_e": -0.13, "moment_muB": 0.11}, "top_over_its_two_ends_eV": {"r²SCAN": [0.63, 1.55]}, "top_over_the_lowest_form_eV": {"r²SCAN": 1.58}}], "lowest_route_along_[-101]": {"hops_in_a_repeat": 12, "repeat_A": {"[-101]": 4.03, "[1-21]": 2.33}, "highest_hop": 3, "migration_barrier_eV": {"r²SCAN": 1.58, "PBEsol": 1.74, "RPBE": 1.49}}, "lowest_route_along_[1-21]": {"hops_in_a_repeat": 12, "repeat_A": {"[-101]": 4.03, "[1-21]": 2.33}, "highest_hop": 3, "migration_barrier_eV": {"r²SCAN": 1.58, "PBEsol": 1.74, "RPBE": 1.49}}}, {"defect": "Zn as an interstitial, or on a site beside an interstitial Rh atom", "not_calculated": "The learned potential put this defect's forms, and any routes that it found, over 1 eV above another's."}], "no_result": "These searches give no activation energy along the interface, since its energies there include the clean cell's own gain.", "run_times": ["search for forms and paths on the learned potential PET-MAD, 13 runs (107 to 164 atoms): 2 to 2,204 s each on 8 vCPUs (AMD EPYC, Intel Xeon).", "search for forms and paths on the learned potential PET-MAD, 2 runs (163 to 165 atoms): 1,023 to 1,160 s each on 16 vCPUs (AMD EPYC, Intel Xeon).", "force constants on the learned potential PET-MAD, from which DFT's optimiser starts, 7 runs (163 to 164 atoms): 77 to 239 s each on 8 vCPUs (AMD EPYC, Intel Xeon).", "r²SCAN relaxations of forms, paths and saddles in the DFT code, 9 runs (163 to 164 atoms): 24 to 119 s each on one H100.", "r²SCAN single point, with a search for lower electronic states, in the DFT code, 19 runs (107 to 164 atoms): 39 to 141 s each on one H100.", "PBEsol stresses of the perfect crystal, for its lattice, in the DFT code (1 atoms): 6 s on 16 vCPUs (AMD EPYC).", "PBEsol single point, with a search for lower electronic states, in the DFT code, 10 runs (107 to 164 atoms): 22 to 37 s each on one H100.", "RPBE stresses of the perfect crystal, for its lattice, in the DFT code (1 atoms): 5 s on 16 vCPUs (AMD EPYC).", "RPBE single point, with a search for lower electronic states, in the DFT code, 10 runs (107 to 164 atoms): 24 to 38 s each on one H100.", "r²SCAN single point, with a search for lower electronic states, in the DFT code, 2 runs (108 to 164 atoms): 37 to 96 s each on one H200.", "PBEsol single point, with a search for lower electronic states, in the DFT code (164 atoms): 34 s on one H200.", "RPBE single point, with a search for lower electronic states, in the DFT code (164 atoms): 40 s on one H200.", "r²SCAN relaxations of forms, paths and saddles in the DFT code, 6 runs (107 to 108 atoms): 219 to 958 s each on 8 vCPUs (AMD EPYC, AMD EPYC 9755)."]}